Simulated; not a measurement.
{"title": "Diffusion of W through HfC, as an interstitial", "series": ["Guests in HfC, between the sites", "W in conducting carbides, between the sites"], "method": "Plane-wave PAW DFT in our DFT code, in a neutral periodic cell of the ideal crystal, of fixed size, at 0 K, with no zero-point energy or spin–orbit coupling. The learned potential PET-OMat-S 1.0 proposed starting structures, and gives none of the values. r²SCAN relaxed them with quicker settings: a 2×2×2 k-mesh, a smearing of 0.2 eV, coarser grids, larger cores for a host's late metals, and plane waves that fade out around 390 eV. r²SCAN's energies are single points at those structures, on a 5×5×5 mesh (interpolated from a coarser one) with that cutoff at 390 eV and a search for lower electronic and magnetic states, and are extrapolated from a smearing of 0.1 eV to none. PBEsol, RPBE and optB86b-vdW gave single points on the coarse mesh, with spin only where r²SCAN has moments and with those structures stretched to each one's own lattice, and take r²SCAN's correction for the mesh. HSE06 did likewise at r²SCAN's lattice, for r²SCAN's lowest form and highest saddle alone, though a hybrid on so coarse a mesh is unreliable in a conductor.", "search": "The potential found 10 forms and tried 42 paths between them. r²SCAN then made 13 relaxations, screened the saddles that could matter by single points, and made 3 climbing-image elastic bands, from bent starts. No saddle's vibrations were calculated. The search lets the guest push out a host atom that stays near, but adds no other defect to the ideal crystal. This is diffusion through the perfect lattice, while in a real film grain boundaries are often much faster.", "definitions": "The migration barrier is the highest saddle of the lowest path found on which the guest can travel without end, over the defect's lowest form. The highest saddle over the guest's own element is the solution energy plus the barrier. The guest comes from body-centred cubic W. The host's formation energy takes its carbon from diamond. A relaxation volume is by how much the defect would swell a free crystal, and directions are on the conventional cell's three axes.", "known_errors": "Interstitials' barriers in compounds haven't been checked against measurements. In tests, a final mesh 1.6 times as dense moved 9 barriers by 0.01 eV on average (0.4% of their size, and 0.03 eV at most), and 21 vacancies' formation energies by 0.03 eV on average (1.4% of their size, and 0.13 eV at most). Cells of twice the size moved 14 barriers by 0.09 eV on average (3.0% of their size, and 0.39 eV at most), and 12 vacancies' formation energies by 0.07 eV on average (2.3% of their size, and 0.29 eV at most). VASP in our DFT code's place moved 7 barriers by 0.01 eV on average (0.3% of their size, and 0.02 eV at most), and 4 vacancies' formation energies by 0.01 eV on average (0.3% of their size, and 0.02 eV at most). The search can miss a lower path or form. Of 53 routes that a test searched again, twice as hard and with other potentials, 4 ended with a saddle or a resting form over 0.1 eV lower, and 2 with one that much higher, by up to 23% of the barrier. ", "host": {"name": "HfC", "structure": "rock salt", "space_group": "Fm-3m (225)", "r²SCAN lattice constants, Å": [4.641, 4.641, 4.641], "r²SCAN bulk modulus, GPa": 245, "supercell": "128 sites, at least 13.13 Å from their images", "formation energy, eV per atom": {"r²SCAN": -1.14, "PBEsol": -1.0, "RPBE": -0.97, "optB86b-vdW": -1.05}, "r²SCAN mean Bader charges, e": {"Hf": 2.07, "C": -2.07}, "r²SCAN chemical potentials, in eV from the pure elements'": {"Hf-rich (where C vacancies cost nothing)": {"Hf": -0.84, "C": -1.44}, "C-rich": {"Hf": -2.28, "C": 0.0}}}, "values": {"migration barrier, eV": {"r²SCAN": 1.3, "PBEsol": 1.0, "RPBE": 1.14, "optB86b-vdW": 0.99, "HSE06": 1.75}, "solution energy, eV": {"r²SCAN": 10.0, "PBEsol": 10.27, "RPBE": 9.65, "optB86b-vdW": 10.12}, "highest saddle over the guest's own element, eV": {"r²SCAN": 11.29, "PBEsol": 11.27, "RPBE": 10.79, "optB86b-vdW": 11.11}, "directions": "That barrier is for travel in all three dimensions.", "agreement": "r²SCAN, PBEsol, RPBE and optB86b-vdW put the migration barrier from 0.99 to 1.30 eV, a spread of 24% of r²SCAN's value."}, "rates": {"about": "Each is log₁₀ of a rate in s⁻¹, as ν exp(−E/kT) with that functional's energy. ν is 3.2 THz, the frequency in a sine-shaped well of the limiting hop's r²SCAN height, length and mass. That leaves out the entropy and the number of equivalent hops, which can add two or more decades, and an error of 0.1 eV is 0.75 decades at 400 °C.", "one interstitial's passages over the highest saddle": {"100 °C": {"r²SCAN": -5.0, "PBEsol": -1.0, "RPBE": -2.9, "optB86b-vdW": -0.9}, "400 °C": {"r²SCAN": 2.8, "PBEsol": 5.0, "RPBE": 4.0, "optB86b-vdW": 5.1}, "800 °C": {"r²SCAN": 6.4, "PBEsol": 7.8, "RPBE": 7.1, "optB86b-vdW": 7.8}}}, "the lowest form, in r²SCAN": {"form": "The guest lies off the sites, 2.0 Å from the nearest.", "guest's nearest atoms' distances, Å": {"C": [1.97, 1.97, 1.97, 1.97], "Hf": [2.49, 2.49, 2.49, 2.49]}, "guest's Bader charge, e": 1.11, "guest's Bader volume, Å³": 11.2, "guest's moment, μB": 0.0, "relaxation volume, Å³": 29.4, "atoms around the guest (x y z from it, Å)": "C -1.14 -1.14 -1.14; C 1.14 1.14 -1.14; C 1.14 -1.14 1.14; C -1.14 1.14 1.14; Hf 1.44 1.44 1.44; Hf 1.43 -1.44 -1.44; Hf -1.44 -1.44 1.43; Hf -1.44 1.43 -1.44"}, "the highest saddle, in r²SCAN": {"on a hop in which": "the guest moves 1.32 Å and an atom of Hf moves 1.32 Å", "guest's nearest atoms' distances, Å": {"C": [1.97, 1.97, 1.98], "Hf": [2.29]}, "guest's Bader charge, e": 0.89, "guest's Bader volume, Å³": 12.8, "guest's moment, μB": 0.0, "relaxation volume, Å³": 28.7, "atoms around the guest (x y z from it, Å)": "C 0.74 -1.66 0.75; C 0.73 0.75 -1.67; C -1.67 0.75 0.74; Hf 1.31 1.34 1.33; Hf 0.81 -1.75 -1.76; Hf -1.77 -1.74 0.83; Hf -1.76 0.84 -1.75; C -1.58 -1.56 -1.57; C 3.25 0.79 0.78; C 0.77 0.79 3.26; C 0.77 3.27 0.78"}, "path": {"about": "Energies here are r²SCAN's with the quicker settings, over form A, which is the lowest with the final ones. These hops can be repeated without end, and each round advances the guest by 1.64 Å along [1 0 1] on average.", "forms": {"A": {"energy, eV": 0.0, "form": "The guest lies off the sites, 2.0 Å from the nearest."}, "B": {"energy, eV": 0.77, "form": "The guest is on a site of Hf, 0.68 Å from its centre. An atom of Hf (2.5 Å from the guest) lies off the sites, 2.05 Å from an atom of C."}}, "hops": [{"from": "A", "to": "B", "in which": "the guest moves 1.32 Å and an atom of Hf moves 1.32 Å", "top, eV": 1.34}, {"from": "B", "to": "B", "in which": "an atom of Hf moves 2.09 Å", "top, eV": 1.29}, {"from": "B", "to": "A", "in which": "the guest moves 1.32 Å and an atom of Hf moves 1.32 Å", "top, eV": 1.34}]}, "run_times": ["r²SCAN relaxation of the perfect supercell, in our DFT code (128 atoms): 133 s on 16 vCPUs (AMD EPYC).", "r²SCAN single points at the full cutoff, on the fine mesh with a search for lower electronic states, and on the coarse mesh, in our DFT code, 5 runs (128 to 129 atoms): 437 to 901 s each on 32 vCPUs (AMD EPYC).", "single points in PBEsol, RPBE, optB86b-vdW, in our DFT code, 2 runs (128 to 129 atoms): 339 to 2,441 s each on 8 vCPUs (AMD EPYC, Intel Xeon).", "relaxations of a reference crystal or molecule in each functional, in our DFT code, 8 runs (1 to 8 atoms): 4 to 20 s each on 8 vCPUs (AMD EPYC).", "a search for forms and paths with the learned potential PET-OMat-S 1.0, which only proposes structures (129 atoms): 1,127 s on 8 vCPUs (AMD EPYC).", "a stretch of the search for the lowest path, which is many r²SCAN relaxations and elastic bands, in our DFT code, 2 runs (129 atoms): 2 to 3,100 s each on 16 vCPUs (AMD EPYC).", "single points in HSE06, in our DFT code (129 atoms): 2,471 s on 32 vCPUs (Intel Xeon)."]}